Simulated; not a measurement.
{"series": "Adsorption of the hydrogen halides on aminated monoclinic HfO₂(001), with 3.8 bridging NH₂ and 3.8 bridging OH per nm²", "what_changes": "the halogen", "about": "These values are gathered from the members' own records, and the series may have further members that aren't given here. A pair of members is compared in the methods that have both. The methods disagree on it if two put it in opposite orders, each by more than any stated margin, and it's otherwise too close to tell if one is within that margin. Signs are counted likewise. A percentage is null where the mean size is within the margin. Agreement between methods doesn't show that they're right.", "quantities": [{"quantity": "adsorption energy, in eV", "methods_and_checks": ["Plane-wave PAW DFT, with one adsorbate in a periodic slab's cell. A learned potential proposed the poses, r²SCAN+rVV10 relaxed the best, and the other functionals took its lowest structure, which they relaxed again on metals and left as it was elsewhere, so another form may be lower in them. Each value is for the lowest structure found in which the adsorbate stays whole, counted from the clean slab and the free adsorbate, and is negative for binding. A member that reacted in every start, or in effect in its lowest structure, is missing. Reactions weren't searched for and no barrier was calculated, so a member with no remark on a lower product may be only metastable too. Members can also differ in their cell, as each one's coverage shows, and unlike surfaces in their slab's thickness and in how fully they're ended."], "members": [{"member": "HF", "note": "0.9 per nm²; H partly bonded to the surface's Hf at 2.75 Å, hydrogen-bonded; counted from a metastable form of the clean slab; the search also met a lower product of a reaction, at -2.19 eV in r²SCAN+rVV10; its class is unchecked against measurements", "r²SCAN+rVV10": -0.49, "rev-vdW-DF2": -0.4, "RPBE-D3": -0.39, "HSE06-D3": -0.42, "ωB97M-V": -0.38}, {"member": "HCl", "note": "0.9 per nm²; hydrogen-bonded; counted from a metastable form of the clean slab; the search also met a lower product of a reaction, at -1.46 eV in r²SCAN+rVV10; its class is unchecked against measurements", "r²SCAN+rVV10": -0.34, "rev-vdW-DF2": -0.3, "RPBE-D3": -0.37, "HSE06-D3": -0.37, "ωB97M-V": -0.26}, {"member": "HBr", "note": "0.9 per nm²; hydrogen-bonded; counted from a metastable form of the clean slab; the search also met a lower product of a reaction, at -1.54 eV in r²SCAN+rVV10; its class is unchecked against measurements", "r²SCAN+rVV10": -0.33, "rev-vdW-DF2": -0.28, "RPBE-D3": -0.37, "HSE06-D3": -0.38, "ωB97M-V": -0.24}], "agreement": {"margin": 0.05, "all methods": {"on_each_member's_sign": {"agree": 3, "disagree": 0}, "on_each_pair's_order": {"agree": 0, "disagree": 0, "too_close_to_tell": 3}}, "rev-vdW-DF2 against r²SCAN+rVV10": {"on_each_member's_sign": {"agree": 3, "disagree": 0}, "on_each_pair's_order": {"agree": 2, "disagree": 0, "too_close_to_tell": 1}, "mean_difference": 0.06, "mean_absolute_difference_as_percent_of_the_mean_size": 15.5, "mean_absolute_difference_in_changes_between_members_as_percent_of_their_mean_size": 31.2}, "RPBE-D3 against r²SCAN+rVV10": {"on_each_member's_sign": {"agree": 3, "disagree": 0}, "on_each_pair's_order": {"agree": 0, "disagree": 0, "too_close_to_tell": 3}, "mean_difference": 0.01, "mean_absolute_difference_as_percent_of_the_mean_size": 14.7, "mean_absolute_difference_in_changes_between_members_as_percent_of_their_mean_size": 87.5}, "HSE06-D3 against r²SCAN+rVV10": {"on_each_member's_sign": {"agree": 3, "disagree": 0}, "on_each_pair's_order": {"agree": 0, "disagree": 0, "too_close_to_tell": 3}, "mean_difference": -0.00333, "mean_absolute_difference_as_percent_of_the_mean_size": 12.9, "mean_absolute_difference_in_changes_between_members_as_percent_of_their_mean_size": 75.0}, "ωB97M-V against r²SCAN+rVV10": {"on_each_member's_sign": {"agree": 3, "disagree": 0}, "on_each_pair's_order": {"agree": 2, "disagree": 0, "too_close_to_tell": 1}, "mean_difference": 0.0933, "mean_absolute_difference_as_percent_of_the_mean_size": 24.1, "mean_absolute_difference_in_changes_between_members_as_percent_of_their_mean_size": 18.7}}}]}